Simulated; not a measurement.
{"material": "Pm-3m CoGa(110) on P2₁/c La₂SiO₅(100)", "family": "metals on semiconductors and insulators", "design": {"substrate": "La2SiO5", "film": "CoGa", "fit": 1}, "method": "One abrupt interface between two stoichiometric slabs in vacuum, at 0 K, with the film strained to the substrate. Indices are on the axes of each space group's standard setting. Each crystal was relaxed beforehand in r²SCAN+rVV10 in VASP. The learned potential PET-MAD ranked its faces and endings, and with D3 chose the arrangement, and but for magnetic metals and some other magnets set the film's thinning and inner displacements and each slab's far face, which DFT holds as they are. r²SCAN+rVV10 in our DFT code (PAW, 480 eV, dipole correction) relaxed up to 6 Å on each side of the interface, and the same atoms of each slab alone, for up to three pairs of endings. The values are those of the pair with the highest work of separation less the cost of its two cuts, which is the potential's less what the bare slabs gain in DFT. Band edges are those of the unstrained bulk crystals in HSE06, plus any spin–orbit shift from r²SCAN in VASP, lined up by the atoms' potentials in each slab's middle, and followed to the interface along any field there.", "check_against_measurements": {"summary": "The barriers were compared with published measurements on 249 pairs, whatever face was measured and with a pair's two barriers related by its measured gap, and were 0.45 eV off for electrons and 0.53 for holes (root mean square), with the largest misses on wide gaps. Their differences between two substrates under one metal beat predicting none, though for electrons only narrowly without the gaps of over 5 eV, but those between two metals on one substrate didn't: they were 0.44 eV off against 0.38, though 70% of those measured at 0.2 eV or more had the right sign. The works were compared with those of 62 pairs, mostly from liquid drops on ceramics or glass and then raised by 28% (the median by which the solid metals' calculated surface energies exceed their liquids' measured surface tensions), and were 0.76 J/m² too high on average, most of all on nitrides, SiC and diamond, and their differences were worse than predicting none (1.04 against 0.54 J/m²). The dipole is unchecked. Where two metals' barriers were calculated to differ by 0.65 eV or more, the measured difference was typically a third of that, so a ranking of metals is the calculation's, and may not hold in real contacts. The 25 electron barriers that were calculated at 0.6 eV or less, with 1.5 eV or more for holes, were 0.5 eV too low on average. About a fifth of the library was added after this comparison: most of its magnets, ordered alloys and semimetals, every crystal of over 24 atoms, and those with Pr, Nd or a noble gas. Eleven electron barriers with those metals, seven of them Cr's, were then 0.77 eV off, or 0.43 without Cr on BN, which was 2.2 eV too low. Three more were stopped unfinished.", "properties": {"electron barrier": {"bar": "missed, with an error in a change of substrate of 0.63 eV, against a bar of 0.40 and 1.31 for predicting no change", "least_change_taken_as_resolved": "0.65 eV"}, "hole barrier": {"bar": "missed, with an error in a change of substrate of 0.80 eV, against a bar of 0.40 and 1.71 for predicting no change", "least_change_taken_as_resolved": "0.8 eV"}}, "failed": {"a barrier's change between two metals on one substrate": "an error of 0.44 eV, against a bar of 0.40 and 0.38 for predicting no change", "work of separation": "an error in a change of 1.04 J/m², against a bar of 0.45 and 0.54 for predicting no change"}}, "known_limit": "Against measurements of liquid metals on crystals with a gap, this method's works of separation did worse than predicting no change. They are those of ideal, clean faces, and can be many times the measured ones, above all on diamond, SiC and nitrides.", "warnings": ["CoGa is taken to have no magnetic order, and so has no spin here, whether or not r²SCAN would give it a moment.", "Only those faces of La₂SiO₅ that have small cells were tried, so it may have one of lower energy.", "Nothing tests how far the two crystals would react in time, or whether this interface could be grown. Other faces, endings or oxygen contents can give very different values."], "substrate": {"formula": "La2SiO5", "space_group": "P2_1/c", "lattice_lengths_A": [9.279, 7.502, 7.012], "face": "(100)", "cells_in_the_ending": 1, "outer_planes_before_relaxing": "La₂O₂, O₂ at 0.4 Å, Si₂O₂ at 1.0 Å, O₄ at 2.6 Å", "on_the_relaxed_bare_face": "each element's outermost atom lies at a depth of 0.0 Å for O, 0.1 Å for La and 0.6 Å for Si", "hse06_gap_eV": 6.24, "r2scan_rvv10_gap_without_spin_orbit_coupling_eV": 5.07, "spin_orbit_coupling_included": true, "bare_ionisation_energy_eV": 6.04, "bare_electron_affinity_eV": -0.2}, "film": {"formula": "CoGa", "space_group": "Pm-3m", "lattice_lengths_A": [2.836, 2.836, 2.836], "face": "(110)", "cells_in_the_ending": 1, "outer_planes_before_relaxing": "CoGa, CoGa at 2.0 Å", "on_the_relaxed_bare_face": "each element's outermost atom lies at a depth of 0.0 Å for Ga and 0.3 Å for Co", "note": "The lattice lengths are the unstrained crystal's, and the bare levels the strained film's.", "bare_work_function_eV": 5.0}, "fit": "9 cells of CoGa(110) on 2 of La₂SiO₅(100), with [1-1-2] along [001], in 105.2 Å² and 300 atoms; the film is strained by +1.8% and +0.9% in the plane and −0.9% along its normal", "values": {"electron_barrier_eV": 2.85, "hole_barrier_eV": 3.39, "work_of_separation_J_per_m2": 0.81, "shortest_distance_across_A": 1.96, "interface_dipole_eV": 2.35}, "standard_errors": {}, "definitions": {"electron_barrier_eV": "The substrate's conduction edge less the Fermi level.", "hole_barrier_eV": "The Fermi level less the substrate's valence edge.", "work_of_separation_J_per_m2": "The energy to part the interface into two relaxed slabs, with the film still strained.", "shortest_distance_across_A": "The shortest distance between an atom of the substrate and one of the film.", "interface_dipole_eV": "How far joining raises the film's levels against the substrate's, from where a common vacuum level puts them."}, "search": ["the learned potential PET-MAD, with D3's dispersion, relaxed 32 placings, and has a work of separation of 0.87 J/m² for this one", "La₂SiO₅ ends, before relaxing and in one cell of its face, in La₂O₂, O₂ at 0.4 Å, Si₂O₂ at 1.0 Å, O₄ at 2.6 Å", "CoGa ends, before relaxing and in one cell of its face, in CoGa, CoGa at 2.0 Å"], "other_endings": [], "bonding": "shortest distance across 1.96 Å (Co–O, the film's atom first); contacts within 1.17 times their covalent radii and 0.7 Å of both atoms' shortest: Co–O 2.9 per nm² at 1.96–2.21 Å, Ga–O 1.9 per nm² at 2.05–2.10 Å, Ga–La 7.6 per nm² at 3.09–3.70 Å, Co–La 4.8 per nm² at 3.09–3.40 Å", "structure": {"cell_A": [[7.012, 0.0, 0.0], [0.0, 15.003, 0.0], [0.0, 0.0, 50.4]], "symbols": "O O La La O O Si Si O O O O O O La La La La O O O O O O Si Si O O La La O O O O La La O O Si Si O O O O O O La La La La O O O O O O Si Si O O La La O O O O La La O O Si Si O O O O O O La La La La O O O O O O Si Si O O La La O O O O La La O O Si Si O O O O O O La La La La O O O O O O Si Si O O La La O O O O La La O O Si Si O O O O O O La La La La O O O O O O Si Si O O La La O O O O La La O O Si Si O O O O O O La La La La O O O O O O Si Si O O La La O O Co Ga Co Ga Co Ga Co Ga Co Ga Co Ga Co Ga Co Ga Co Ga Co Ga Co Ga Co Ga Co Ga Co Ga Co Ga Co Ga Co Ga Co Ga Co Ga Co Ga Co Ga Co Ga Co Ga Co Ga Co Ga Co Ga Co Ga Co Ga Co Ga Co Ga Co Ga Co Ga Co Ga Co Ga Co Ga Co Ga Co Ga Co Ga Co Ga Co Ga Co Ga Co Ga Co Ga Co Ga Co Ga Co Ga Co Ga Co Ga Co Ga Co Ga Co Ga Co Ga Co Ga Co Ga", "substrate_atoms": 192, "positions_from_the_learned_potential_A": [[3.19, 2.06, 6.78], [6.69, 1.68, 6.79], [3.08, 4.42, 6.75], [6.58, 6.83, 6.75], [5.38, 4.18, 6.74], [1.88, 7.06, 6.73], [3.0, 0.57, 7.37], [6.5, 3.17, 7.37], [0.81, 4.18, 7.4], [4.32, 7.07, 7.4], [2.75, 0.82, 9.01], [6.26, 2.93, 9.01], [3.13, 4.63, 9.01], [6.64, 6.61, 9.0], [0.79, 4.69, 9.89], [4.3, 6.56, 9.89], [4.02, 2.74, 10.14], [0.52, 1.01, 10.13], [1.76, 2.82, 11.02], [5.26, 0.93, 11.02], [2.02, 6.49, 11.09], [5.53, 4.76, 11.09], [4.12, 3.22, 12.6], [0.61, 0.53, 12.6], [1.83, 6.92, 12.65], [5.33, 4.34, 12.65], [6.6, 3.47, 13.23], [3.09, 0.28, 13.23], [1.92, 2.6, 13.44], [5.43, 1.15, 13.44], [1.59, 5.65, 13.6], [5.09, 5.61, 13.6], [0.29, 1.86, 15.24], [3.79, 1.89, 15.24], [6.96, 4.91, 15.39], [3.46, 6.35, 15.39], [2.29, 4.03, 15.61], [5.79, 7.22, 15.61], [0.05, 0.58, 16.19], [3.55, 3.17, 16.19], [4.77, 4.28, 16.24], [1.26, 6.97, 16.24], [6.86, 0.99, 17.77], [3.36, 2.76, 17.77], [0.12, 4.7, 17.82], [3.62, 6.55, 17.82], [4.86, 4.69, 18.72], [1.36, 6.57, 18.72], [1.06, 2.82, 18.92], [4.57, 0.94, 18.92], [5.81, 2.8, 19.81], [2.3, 0.95, 19.81], [6.07, 6.51, 19.87], [2.57, 4.74, 19.87], [1.16, 3.22, 21.39], [4.66, 0.53, 21.39], [5.88, 6.92, 21.44], [2.37, 4.34, 21.44], [3.64, 3.47, 22.02], [0.13, 0.28, 22.02], [5.97, 2.6, 22.24], [2.47, 1.15, 22.24], [5.64, 5.65, 22.4], [2.13, 5.61, 22.4], [4.34, 1.86, 24.03], [0.83, 1.89, 24.03], [4.0, 4.91, 24.19], [0.5, 6.35, 24.19], [6.34, 4.03, 24.41], [2.83, 7.22, 24.41], [4.1, 0.58, 24.98], [0.59, 3.17, 24.98], [1.8, 4.28, 25.04], [5.31, 6.97, 25.04], [3.89, 0.94, 26.57], [0.42, 2.7, 26.53], [4.17, 4.71, 26.54], [0.65, 6.57, 26.55], [1.88, 4.7, 27.43], [5.39, 6.53, 27.51], [5.11, 2.81, 27.62], [1.63, 0.95, 27.77], [2.86, 2.87, 28.52], [6.37, 0.97, 28.55], [3.04, 6.46, 28.6], [6.62, 4.6, 28.39], [5.19, 3.38, 30.11], [1.7, 0.75, 30.26], [2.92, 6.99, 30.15], [6.46, 4.44, 30.03], [0.66, 3.51, 30.59], [4.23, 0.66, 30.61], [2.96, 3.13, 30.88], [6.44, 1.26, 30.9], [2.83, 5.76, 31.17], [6.2, 5.93, 30.52], [3.19, 9.56, 6.78], [6.69, 9.19, 6.79], [3.08, 11.92, 6.75], [6.58, 14.33, 6.75], [5.38, 11.69, 6.74], [1.88, 14.56, 6.73], [3.0, 8.07, 7.37], [6.5, 10.67, 7.37], [0.81, 11.68, 7.4], [4.32, 14.57, 7.4], [2.75, 8.32, 9.01], [6.26, 10.43, 9.01], [3.13, 12.14, 9.01], [6.64, 14.11, 9.0], [0.79, 12.2, 9.89], [4.3, 14.06, 9.89], [4.02, 10.24, 10.14], [0.52, 8.51, 10.13], [1.76, 10.32, 11.02], [5.26, 8.43, 11.02], [2.02, 13.99, 11.09], [5.53, 12.26, 11.09], [4.12, 10.72, 12.6], [0.61, 8.03, 12.6], [1.83, 14.42, 12.65], [5.33, 11.84, 12.65], [6.6, 10.97, 13.23], [3.09, 7.78, 13.23], [1.92, 10.1, 13.44], [5.43, 8.66, 13.44], [1.59, 13.15, 13.6], [5.09, 13.11, 13.6], [0.29, 9.36, 15.24], [3.79, 9.4, 15.24], [6.96, 12.41, 15.39], [3.46, 13.85, 15.39], [2.29, 11.53, 15.61], [5.79, 14.72, 15.61], [0.05, 8.09, 16.19], [3.55, 10.67, 16.19], [4.77, 11.78, 16.24], [1.26, 14.47, 16.24], [6.86, 8.5, 17.77], [3.36, 10.26, 17.77], [0.12, 12.2, 17.82], [3.62, 14.05, 17.82], [4.86, 12.19, 18.72], [1.36, 14.07, 18.72], [1.06, 10.32, 18.92], [4.57, 8.44, 18.92], [5.81, 10.3, 19.81], [2.3, 8.45, 19.81], [6.07, 14.01, 19.87], [2.57, 12.25, 19.87], [1.16, 10.72, 21.39], [4.66, 8.03, 21.39], [5.88, 14.42, 21.44], [2.37, 11.84, 21.44], [3.64, 10.97, 22.02], [0.13, 7.78, 22.02], [5.97, 10.1, 22.24], [2.47, 8.66, 22.24], [5.64, 13.15, 22.4], [2.13, 13.11, 22.4], [4.34, 9.36, 24.03], [0.83, 9.4, 24.03], [4.0, 12.41, 24.19], [0.5, 13.85, 24.19], [6.34, 11.53, 24.41], [2.83, 14.72, 24.41], [4.1, 8.09, 24.98], [0.59, 10.67, 24.98], [1.8, 11.78, 25.04], [5.31, 14.47, 25.04], [3.92, 8.52, 26.55], [0.37, 10.32, 26.57], [4.18, 12.24, 26.68], [0.6, 14.01, 26.67], [1.89, 12.26, 27.56], [5.39, 14.05, 27.61], [5.12, 10.32, 27.79], [1.6, 8.44, 27.61], [2.79, 10.34, 28.57], [6.38, 8.47, 28.46], [3.05, 14.03, 28.86], [6.77, 12.26, 29.14], [5.18, 10.62, 30.28], [1.64, 8.02, 30.11], [2.95, 14.67, 30.41], [6.43, 11.63, 30.63], [0.56, 10.62, 31.28], [4.11, 8.06, 30.38], [2.9, 10.12, 30.88], [6.37, 8.22, 30.83], [2.75, 13.5, 31.49], [6.1, 12.75, 31.77], [1.71, 2.14, 43.4], [6.39, 1.31, 43.67], [0.54, 0.47, 41.49], [0.54, 2.97, 41.53], [1.71, 2.14, 39.54], [6.39, 1.31, 39.55], [0.54, 0.46, 37.58], [0.54, 2.97, 37.58], [1.7, 2.12, 35.66], [6.37, 1.31, 35.63], [0.48, 0.52, 33.73], [0.54, 3.01, 33.56], [4.05, 0.48, 43.4], [1.71, 14.65, 43.67], [2.88, 13.81, 41.49], [2.88, 1.31, 41.53], [4.05, 0.47, 39.54], [1.71, 14.64, 39.55], [2.88, 13.8, 37.56], [2.87, 1.29, 37.58], [4.01, 0.44, 35.63], [1.71, 14.62, 35.54], [2.82, 13.8, 33.42], [2.85, 1.29, 33.58], [6.39, 3.81, 43.4], [4.05, 2.98, 43.67], [5.22, 2.14, 41.49], [5.22, 4.64, 41.53], [6.39, 3.81, 39.54], [4.05, 2.98, 39.55], [5.21, 2.12, 37.6], [5.21, 4.65, 37.57], [6.38, 3.8, 35.65], [4.05, 2.96, 35.65], [5.21, 2.17, 33.75], [5.22, 4.64, 33.5], [1.71, 7.14, 43.4], [6.39, 6.31, 43.67], [0.54, 5.47, 41.49], [0.54, 7.98, 41.53], [1.71, 7.14, 39.54], [6.39, 6.31, 39.55], [0.54, 5.48, 37.6], [0.56, 7.99, 37.57], [1.73, 7.14, 35.65], [6.39, 6.3, 35.62], [0.55, 5.47, 33.75], [0.62, 7.9, 33.63], [4.05, 5.48, 43.4], [1.71, 4.65, 43.67], [2.88, 3.81, 41.49], [2.88, 6.31, 41.53], [4.05, 5.48, 39.54], [1.71, 4.64, 39.55], [2.87, 3.8, 37.6], [2.89, 6.31, 37.57], [4.04, 5.47, 35.61], [1.72, 4.65, 35.62], [2.9, 3.75, 33.78], [2.92, 6.22, 33.17], [6.39, 8.81, 43.4], [4.05, 7.98, 43.67], [5.22, 7.14, 41.49], [5.22, 9.64, 41.53], [6.39, 8.81, 39.54], [4.05, 7.98, 39.55], [5.23, 7.16, 37.59], [5.23, 9.66, 37.57], [6.41, 8.84, 35.62], [4.05, 7.96, 35.62], [5.22, 7.13, 33.76], [5.18, 9.6, 33.56], [1.71, 12.15, 43.4], [6.39, 11.31, 43.67], [0.54, 10.47, 41.49], [0.54, 12.98, 41.53], [1.71, 12.14, 39.54], [6.39, 11.31, 39.55], [0.54, 10.49, 37.55], [0.53, 12.98, 37.56], [1.68, 12.16, 35.59], [6.4, 11.31, 35.47], [0.53, 10.42, 33.42], [0.47, 13.08, 33.36], [4.05, 10.48, 43.4], [1.71, 9.65, 43.67], [2.88, 8.81, 41.49], [2.88, 11.31, 41.53], [4.05, 10.48, 39.54], [1.71, 9.64, 39.55], [2.89, 8.84, 37.57], [2.88, 11.32, 37.56], [4.08, 10.51, 35.62], [1.7, 9.66, 35.54], [2.92, 8.75, 33.72], [2.86, 11.3, 33.67], [6.39, 13.81, 43.4], [4.05, 12.98, 43.67], [5.22, 12.14, 41.49], [5.22, 14.64, 41.53], [6.39, 13.81, 39.54], [4.05, 12.98, 39.55], [5.21, 12.14, 37.55], [5.22, 14.62, 37.56], [6.37, 13.79, 35.58], [4.04, 12.98, 35.49], [5.2, 12.07, 33.53], [5.16, 14.7, 33.58]], "relaxed_positions_A": [[3.19, 2.06, 6.78], [6.69, 1.68, 6.79], [3.08, 4.42, 6.75], [6.58, 6.83, 6.75], [5.38, 4.18, 6.74], [1.88, 7.06, 6.73], [3.0, 0.57, 7.37], [6.5, 3.17, 7.37], [0.81, 4.18, 7.4], [4.32, 7.07, 7.4], [2.75, 0.82, 9.01], [6.26, 2.93, 9.01], [3.13, 4.63, 9.01], [6.64, 6.61, 9.0], [0.79, 4.69, 9.89], [4.3, 6.56, 9.89], [4.02, 2.74, 10.14], [0.52, 1.01, 10.13], [1.76, 2.82, 11.02], [5.26, 0.93, 11.02], [2.02, 6.49, 11.09], [5.53, 4.76, 11.09], [4.12, 3.22, 12.6], [0.61, 0.53, 12.6], [1.83, 6.92, 12.65], [5.33, 4.34, 12.65], [6.6, 3.47, 13.23], [3.09, 0.28, 13.23], [1.92, 2.6, 13.44], [5.43, 1.15, 13.44], [1.59, 5.65, 13.6], [5.09, 5.61, 13.6], [0.29, 1.86, 15.24], [3.79, 1.89, 15.24], [6.96, 4.91, 15.39], [3.46, 6.35, 15.39], [2.29, 4.03, 15.61], [5.79, 7.22, 15.61], [0.05, 0.58, 16.19], [3.55, 3.17, 16.19], [4.77, 4.28, 16.24], [1.26, 6.97, 16.24], [6.86, 0.99, 17.77], [3.36, 2.76, 17.77], [0.12, 4.7, 17.82], [3.62, 6.55, 17.82], [4.86, 4.69, 18.72], [1.36, 6.57, 18.72], [1.06, 2.82, 18.92], [4.57, 0.94, 18.92], [5.81, 2.8, 19.81], [2.3, 0.95, 19.81], [6.07, 6.51, 19.87], [2.57, 4.74, 19.87], [1.16, 3.22, 21.39], [4.66, 0.53, 21.39], [5.88, 6.92, 21.44], [2.37, 4.34, 21.44], [3.64, 3.47, 22.02], [0.13, 0.28, 22.02], [5.97, 2.6, 22.24], [2.47, 1.15, 22.24], [5.64, 5.65, 22.4], [2.13, 5.61, 22.4], [4.34, 1.86, 24.03], [0.83, 1.89, 24.03], [4.0, 4.91, 24.19], [0.5, 6.35, 24.19], [6.34, 4.03, 24.41], [2.83, 7.22, 24.41], [4.1, 0.58, 24.98], [0.59, 3.17, 24.98], [1.8, 4.28, 25.04], [5.31, 6.97, 25.04], [3.89, 0.93, 26.57], [0.42, 2.69, 26.53], [4.17, 4.71, 26.55], [0.65, 6.59, 26.56], [1.87, 4.69, 27.42], [5.39, 6.55, 27.51], [5.11, 2.81, 27.6], [1.63, 0.94, 27.79], [2.87, 2.86, 28.52], [6.37, 0.96, 28.57], [3.03, 6.45, 28.58], [6.61, 4.61, 28.37], [5.19, 3.39, 30.11], [1.69, 0.74, 30.29], [2.95, 6.97, 30.13], [6.45, 4.46, 30.0], [0.66, 3.55, 30.56], [4.22, 0.69, 30.67], [2.95, 3.11, 30.86], [6.45, 1.3, 30.9], [2.88, 5.74, 31.15], [6.19, 5.94, 30.5], [3.19, 9.56, 6.78], [6.69, 9.19, 6.79], [3.08, 11.92, 6.75], [6.58, 14.33, 6.75], [5.38, 11.69, 6.74], [1.88, 14.56, 6.73], [3.0, 8.07, 7.37], [6.5, 10.67, 7.37], [0.81, 11.68, 7.4], [4.32, 14.57, 7.4], [2.75, 8.32, 9.01], [6.26, 10.43, 9.01], [3.13, 12.14, 9.01], [6.64, 14.11, 9.0], [0.79, 12.2, 9.89], [4.3, 14.06, 9.89], [4.02, 10.24, 10.14], [0.52, 8.51, 10.13], [1.76, 10.32, 11.02], [5.26, 8.43, 11.02], [2.02, 13.99, 11.09], [5.53, 12.26, 11.09], [4.12, 10.72, 12.6], [0.61, 8.03, 12.6], [1.83, 14.42, 12.65], [5.33, 11.84, 12.65], [6.6, 10.97, 13.23], [3.09, 7.78, 13.23], [1.92, 10.1, 13.44], [5.43, 8.66, 13.44], [1.59, 13.15, 13.6], [5.09, 13.11, 13.6], [0.29, 9.36, 15.24], [3.79, 9.4, 15.24], [6.96, 12.41, 15.39], [3.46, 13.85, 15.39], [2.29, 11.53, 15.61], [5.79, 14.72, 15.61], [0.05, 8.09, 16.19], [3.55, 10.67, 16.19], [4.77, 11.78, 16.24], [1.26, 14.47, 16.24], [6.86, 8.5, 17.77], [3.36, 10.26, 17.77], [0.12, 12.2, 17.82], [3.62, 14.05, 17.82], [4.86, 12.19, 18.72], [1.36, 14.07, 18.72], [1.06, 10.32, 18.92], [4.57, 8.44, 18.92], [5.81, 10.3, 19.81], [2.3, 8.45, 19.81], [6.07, 14.01, 19.87], [2.57, 12.25, 19.87], [1.16, 10.72, 21.39], [4.66, 8.03, 21.39], [5.88, 14.42, 21.44], [2.37, 11.84, 21.44], [3.64, 10.97, 22.02], [0.13, 7.78, 22.02], [5.97, 10.1, 22.24], [2.47, 8.66, 22.24], [5.64, 13.15, 22.4], [2.13, 13.11, 22.4], [4.34, 9.36, 24.03], [0.83, 9.4, 24.03], [4.0, 12.41, 24.19], [0.5, 13.85, 24.19], [6.34, 11.53, 24.41], [2.83, 14.72, 24.41], [4.1, 8.09, 24.98], [0.59, 10.67, 24.98], [1.8, 11.78, 25.04], [5.31, 14.47, 25.04], [3.92, 8.53, 26.56], [0.37, 10.33, 26.58], [4.18, 12.23, 26.7], [0.61, 14.03, 26.69], [1.89, 12.25, 27.56], [5.39, 14.06, 27.6], [5.13, 10.33, 27.83], [1.61, 8.44, 27.62], [2.79, 10.36, 28.61], [6.4, 8.47, 28.48], [3.07, 14.03, 28.89], [6.78, 12.26, 29.18], [5.19, 10.61, 30.33], [1.66, 8.01, 30.13], [2.96, 14.67, 30.44], [6.44, 11.62, 30.67], [0.57, 10.61, 31.32], [4.13, 8.06, 30.33], [2.9, 10.1, 30.9], [6.39, 8.21, 30.86], [2.79, 13.52, 31.54], [6.12, 12.72, 31.85], [1.72, 2.15, 43.53], [6.4, 1.32, 43.79], [0.55, 0.48, 41.62], [0.55, 2.98, 41.65], [1.72, 2.15, 39.66], [6.39, 1.31, 39.68], [0.55, 0.46, 37.68], [0.54, 2.98, 37.69], [1.71, 2.12, 35.77], [6.37, 1.32, 35.74], [0.46, 0.54, 33.83], [0.53, 3.01, 33.65], [4.06, 0.48, 43.53], [1.72, 14.65, 43.79], [2.89, 13.81, 41.62], [2.89, 1.31, 41.65], [4.06, 0.48, 39.66], [1.72, 14.65, 39.68], [2.89, 13.8, 37.65], [2.88, 1.29, 37.69], [4.02, 0.44, 35.73], [1.72, 14.63, 35.62], [2.84, 13.76, 33.49], [2.84, 1.3, 33.67], [6.4, 3.81, 43.53], [4.06, 2.98, 43.79], [5.22, 2.14, 41.62], [5.22, 4.65, 41.65], [6.4, 3.81, 39.66], [4.06, 2.98, 39.68], [5.22, 2.13, 37.71], [5.22, 4.65, 37.69], [6.39, 3.81, 35.75], [4.05, 2.98, 35.77], [5.17, 2.19, 33.86], [5.22, 4.65, 33.58], [1.72, 7.15, 43.53], [6.4, 6.32, 43.79], [0.55, 5.48, 41.62], [0.55, 7.98, 41.65], [1.72, 7.15, 39.66], [6.39, 6.31, 39.68], [0.55, 5.48, 37.71], [0.56, 7.99, 37.68], [1.74, 7.14, 35.78], [6.4, 6.3, 35.73], [0.57, 5.46, 33.85], [0.63, 7.89, 33.73], [4.06, 5.48, 43.53], [1.72, 4.65, 43.79], [2.89, 3.81, 41.62], [2.89, 6.31, 41.65], [4.06, 5.48, 39.66], [1.72, 4.65, 39.68], [2.88, 3.81, 37.72], [2.9, 6.31, 37.7], [4.06, 5.48, 35.74], [1.73, 4.65, 35.73], [2.9, 3.76, 33.88], [2.94, 6.18, 33.15], [6.4, 8.82, 43.53], [4.06, 7.98, 43.79], [5.22, 7.14, 41.62], [5.22, 9.65, 41.65], [6.4, 8.81, 39.66], [4.06, 7.98, 39.68], [5.24, 7.16, 37.7], [5.24, 9.66, 37.68], [6.42, 8.85, 35.72], [4.07, 7.96, 35.73], [5.21, 7.12, 33.86], [5.19, 9.57, 33.65], [1.72, 12.15, 43.53], [6.4, 11.32, 43.79], [0.55, 10.48, 41.62], [0.55, 12.98, 41.65], [1.72, 12.15, 39.66], [6.39, 11.31, 39.68], [0.55, 10.5, 37.65], [0.54, 12.98, 37.66], [1.69, 12.18, 35.66], [6.42, 11.32, 35.56], [0.54, 10.41, 33.53], [0.46, 13.11, 33.42], [4.06, 10.48, 43.53], [1.72, 9.65, 43.79], [2.89, 8.81, 41.62], [2.89, 11.31, 41.65], [4.06, 10.48, 39.66], [1.72, 9.65, 39.68], [2.89, 8.84, 37.68], [2.88, 11.33, 37.66], [4.09, 10.5, 35.73], [1.72, 9.65, 35.63], [2.95, 8.68, 33.81], [2.88, 11.25, 33.77], [6.4, 13.82, 43.53], [4.06, 12.98, 43.79], [5.22, 12.15, 41.62], [5.22, 14.65, 41.65], [6.4, 13.81, 39.66], [4.06, 12.98, 39.68], [5.22, 12.14, 37.65], [5.22, 14.63, 37.67], [6.39, 13.8, 35.68], [4.06, 12.99, 35.57], [5.2, 12.04, 33.62], [5.16, 14.73, 33.65]], "largest_force_eV_per_A": 0.012}, "run_times": ["structure search with the learned potential PET-MAD and D3 (300 atoms): 686 s on 16 vCPUs (AMD EPYC).", "r²SCAN+rVV10 potentials and edges of a bulk crystal in our DFT code (32 atoms): 19 s on 16 vCPUs (Intel Xeon).", "HSE06 band edges of a bulk crystal in our DFT code (32 atoms): 12 s on 60 vCPUs (AMD EPYC).", "r²SCAN+rVV10 relaxation of a slab in our DFT code, 3 runs (108 to 300 atoms): 126 to 1,884 s each on 16 vCPUs (AMD EPYC, Intel Xeon).", "r²SCAN+rVV10 single point of a slab in our DFT code (300 atoms): 450 s on 60 vCPUs (Intel Xeon).", "r²SCAN+rVV10 single point of a slab in our DFT code, 2 runs (108 to 192 atoms): 256 to 313 s each on 16 vCPUs (AMD EPYC)."]}